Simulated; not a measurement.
{"formula": "Cs6NiSi2S8", "space_group": "P-1", "property": "effective masses", "method": {"name": "r²SCAN+rVV10 without spin–orbit coupling or phonons, as the bare bands' conductivity masses, averaged over each edge's carriers at 300 K", "program": "The DFT code and BoltzTraP2 26.3.1"}, "notes": ["A carrier's mass is the harmonic mean over directions.", "The distance to the next band is the least at one k-point, among the states within 0.1 eV of the edge.", "A density-of-states mass gives the effective density of states at 300 K, and can lie under the conductivity mass where a band isn't parabolic.", "Values are capped at 50 mₑ. A heavier mass is only rough, and the interpolation's noise can make it far too light.", "Coordinates of k are in the reciprocal axes of the conventional cell.", "The remaining notes are on the crystal's structure and ground state.", "The gap in r²SCAN+rVV10 is typically 20 to 30% too narrow, by our tests."], "caution": "Some of these results are doubtful; see the notes after them.", "values": {"electron_mass_mₑ": 2.4, "electron_masses_by_direction_mₑ": {"at 4° from [1−10]": 1.1, "at 12° from c": 3.3, "at 14° from [110]": 37}, "electron_density_of_states_mass_mₑ": 3.9, "effective_density_of_conduction_states_at_300_K_per_cm3": 2e+20, "conduction_bottom_at": "Γ", "distance_to_the_next_conduction_band_eV": 1.39, "hole_mass_mₑ": 27, "hole_masses_by_direction_mₑ": {"at 8° from [10−1]": 12, "at 15° from [111]": 48, "at 21° from [1−10]": "over 50"}, "hole_density_of_states_mass_mₑ": 16, "effective_density_of_valence_states_at_300_K_per_cm3": 1.6e+21, "valence_top_at": "zone-boundary point k = (0.5, 0.5, 0)", "distance_to_the_next_valence_band_eV": 0.01}, "structure": {"cell": {"a": 7.482, "b": 8.169, "c": 9.521, "alpha": 88.12, "beta": 89.63, "gamma": 73.02}, "sites": [["Cs", "2i", 0.1892, 0.1805, 0.519], ["Cs", "2i", 0.2608, 0.2825, 0.0222], ["Cs", "2i", 0.339, 0.6364, 0.347], ["Ni", "1a", 0, 0, 0], ["Si", "2i", 0.2138, 0.7552, 0.7763], ["S", "2i", 0.0269, 0.0217, 0.23], ["S", "2i", 0.1554, 0.5367, 0.7001], ["S", "2i", 0.2327, 0.7545, 0.0011], ["S", "2i", 0.4467, 0.7993, 0.675]], "relaxed_in": "r²SCAN+rVV10", "starting_structure": "a guess, made by putting other elements into another crystal's structure, and relaxing or resizing it with learned potentials"}, "ground_state": {"method": "r²SCAN+rVV10", "program": "dft", "energy_above_hull_meV_per_atom": 4, "magnetic_order": "none"}, "notes_on_the_results": {"notes": ["The valence band comes within 0.02 eV of its top at Γ too.", "Holes, whose edge lies at the zone-boundary point k = (0.5, 0.5, 0): 12.2 mₑ at 8° from [10−1], 48.5 at 15° from [111] and 110 at 21° from [1−10], with a harmonic mean of 27.0. Their band comes within 0.02 eV of that edge at Γ, where the gap counts as direct. Their density-of-states mass, with all bands and valleys, is 16.2 mₑ. At the edge's own wavevector, the next band lies 0.06 eV lower. Among the states within 0.1 eV of the edge, that vertical distance falls to about 0.01 eV.", "The gap of these bands, 1.47 eV, is well under HSE06's with spin–orbit coupling, 3.08, but HSE06 can overstate the gaps of such compounds, so either may be the nearer."], "on_the_method": {"known_error": "We have no test on bands as narrow as its holes', whose masses depend strongly on the functional, and whose real carriers often hop as small polarons."}}, "run_times": {"this_property": ["r²SCAN+rVV10 single point with band energies, 6 runs (17 atoms, 3×3×3 k-mesh): from 7 s (bands at 1 k-point) to 40 s (bands at 294 k-points) on 16 vCPUs (AMD EPYC), summing to 2.7 min.", "BoltzTraP2, band interpolation and Boltzmann transport (17 atoms, 4 bands, 550 irreducible k-points): 4 s on 4 vCPUs (Intel Xeon).", "Together these used 43 vCPU-minutes."]}}